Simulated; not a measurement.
{"reaction": "MoCl4 + HBr → MoHBrCl4", "what": "Oxidative addition in the gas: the metal inserts into the Br–H bond of HBr.", "about": "One reaction of two uncharged molecules in the gas. The first is a precursor for atomic layer or chemical vapour deposition, a fragment of one or the product of its earlier exchanges, and the other a co-reactant, etchant, by-product or radical that it may meet. Such reactions run where doses overlap, and are only analogues of those on a surface. The reaction was listed by rule, so the same pair may react faster in another way, and its molecules may never have been made. Each is taken as a monomer, though some, such as BH3 and many of Al's, dimerise. Formulas show which atoms are joined, and no multiple bonds.", "method": {"program": "PySCF 2.15.1, in Gaussian basis sets with density fitting. Elements beyond Kr have scalar-relativistic core potentials, and lighter ones no relativity.", "search": "The learned potential OrbMol-v2 searched each molecule's shapes, conformers and spins. It sought the path from random guesses with the bonds half made, and by drawing the free molecules together, and followed each saddle down on both sides. Isomers of one complex are taken to interconvert freely.", "structures": "The lowest few forms of each molecule and the lowest path's saddles were relaxed in ωB97X-D3(BJ), in def2-TZVP with def2-SVP on C and H. So were that path's intermediates, and the reactants' complex and the deepest one where the potential binds them by over 34 kJ/mol, in one whole spin. That functional also gave the harmonic vibrations (by finite differences), the dipoles, the Mayer bond orders and the Hirshfeld charges, whose free atoms are spherical, spin-restricted Hartree–Fock ones."}, "no_result": "No minimum was found in which MoHBrCl4 stays as it's written. In ωB97X-D3(BJ) the lowest of its 3 starts relaxed to a form in which a new Cl–H bond has formed and a ligand has left the Mo. So no path was sought.", "run_times": ["search over shapes, conformers and spins, with the learned potential OrbMol-v2, 3 runs (2 to 7 atoms): 14 to 18 s each on 4 vCPUs (AMD EPYC).", "ωB97X-D3(BJ) relaxations and vibrations, and single points in four functionals, in PySCF (5 atoms): 1,090 s on 16 vCPUs (AMD EPYC).", "ωB97X-D3(BJ) relaxations and vibrations, and single points in four functionals, in PySCF (2 atoms): 10 s on 4 vCPUs (AMD EPYC).", "ωB97X-D3(BJ) relaxations and vibrations, and single points in four functionals, in PySCF (7 atoms): 849 s on 8 vCPUs (Intel Xeon)."]}